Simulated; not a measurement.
{"property": "how strain changes a point defect's energies", "host": "α-Al2O3", "formula": "Al2O3", "defect": "F on a site of O paired with Zn on a site of Al", "symbol": "F_O–Zn_Al", "method": "Plane-wave PAW DFT, in a supercell of 190 sites with one k-point away from Γ, Gaussian smearing of 0.01 eV and no symmetry, at 0 K and without vibrations, dispersion or spin–orbit coupling. Each charge starts from its own lowest site, structure and spin, which a search of many sites, rebonded shapes and random moves had found in r²SCAN and HSE06, without strain and with an older build. HSE06 relaxed the atoms to 0.005 eV/Å without strain, and to 0.01 at each strain of the series. DD-r²SCAN, r²SCAN and HSEsol each moved the atoms again, without strain. Each method has its own lattice and elastic constants, and its cutoff's middle is 510 eV in HSE06, 570 eV in DD-r²SCAN, 570 eV in r²SCAN and 570 eV in HSEsol. DD-r²SCAN is a dielectric-dependent global hybrid on r²SCAN, whose 32.2% of exact exchange is the inverse of r²SCAN's optical permittivity. G₀W₀ gives only the slope of the host's gap, on r²SCAN's orbitals and lattice and among 4×4×4 k-points. Each relaxed cell was searched for lower electronic states, with an open shell's net spin held. A strained one starts from the unstrained structure and magnetic order, so another form may come lower under strain. Dipoles come from the stress less the perfect supercell's, averaged over the defect's own symmetry. Charged formation energies have Kumagai and Oba's correction, with r²SCAN's static permittivity and its slope in the strain. Their dipoles take the band edge's own slope, in place of the program's estimated offset.", "known_error": "Against measurements, and as a share of their mean size, HSE06 missed the volumes of 12 dopants in Si, Ge, GaAs and diamond by 20% on average, the pressure shifts of 16 levels in Si, Ge, GaAs and InP by 19%, and the traceless dipoles of 6 defects in Si and diamond by 26%, with every clear sign right. Most of those levels' shifts are largely the band's own. No other host was checked, and so no oxide or nitride.", "definitions": "Strain and stress are positive in tension. The conventional cell's a lies along x and its b in the plane of x and y, and tensors are listed as xx, yy, zz, yz, xz and xy. The elastic dipole is minus the formation energy's slope in the strain, with the atoms' chemical potentials fixed. The relaxation volume is that energy's slope in the pressure, where 1 Å³ is 6.24 meV/GPa. It's the crystal's change of volume at a fixed number of sites. An atom's listed neighbours are only its nearest, and may leave out bonds that are over about a tenth longer. A charged defect's values depend on where its electrons go, and have the Fermi level tied to the valence band's top unless they name the conduction band. Where a strain splits either edge, dipoles and slopes take its mean, while the series takes the highest valence state and the lowest conduction one. Under biaxial strain the crystal is a film on the named plane with a free face, and under uniaxial stress a bar along the named direction with free sides, both by linear elasticity. Slopes are for the printed orientation under each equivalent plane or direction. The series takes at each sign the one that lowers the energy most, as if the defect could turn. Each charge is oriented and turned by itself, so the difference of two charges' printed slopes needn't be a level's. The values hold only for the printed form and its copies under the host's symmetry. Any form on an unlike site or along an unlike bond wasn't strained, though it can lie close in energy and have slopes of the other sign.", "notes": ["All the methods share a supercell and k-point that needn't have the host's symmetry. Where an unpaired electron has nearly equal orbitals to choose from, that can pick one or turn the dipole.", "r²SCAN has no value for the charge +1, since its spin was shared out differently.", "HSEsol has no value for the charge +1, since its spin was shared out differently.", "At a biaxial strain of -2% in HSE06, the charge +1 may have changed its form, as an atom moved 0.21 Å, its spin moved and its energy is 47 meV lower than the stresses account for."], "host_crystal": {"space_group": "R-3c", "a_b_c_Å": {"HSE06": [4.753, 4.753, 12.98], "DD-r²SCAN": [4.719, 4.719, 12.89], "r²SCAN": [4.759, 4.759, 12.996], "HSEsol": [4.73, 4.73, 12.906]}, "volume_per_atom_Å3": {"HSE06": 8.46, "DD-r²SCAN": 8.29, "r²SCAN": 8.5, "HSEsol": 8.34}, "bulk_modulus_GPa": {"HSE06": 258, "DD-r²SCAN": 277, "r²SCAN": 255, "HSEsol": 266}, "elastic_constants_in_HSE06_GPa": {"C11": 500, "C12": 166, "C13": 121, "C14": 21, "C24": -21, "C33": 503, "C44": 150, "C56": 21, "C66": 167}, "band_gap_eV": {"HSE06": 8.17, "DD-r²SCAN": 10.51, "r²SCAN": 7.15, "HSEsol": 8.29}, "gap_under_pressure_meV_per_GPa": {"HSE06": 51.3, "DD-r²SCAN": 50.2, "r²SCAN": 49.6, "HSEsol": 49.6, "G₀W₀": 56.8}, "dipole_to_add_per_unit_charge_for_the_conduction_band_in_HSE06_eV": [17.6, 17.6, 5.3, 0.0, 0.0, 0.0]}, "states": [{"charge": 1, "net_spin_μB": 1, "structure_in_HSE06": {"point_group_within_0.04_Å": "1", "in_words": "One Zn has 3 O at 1.88 to 1.90 Å and 1 O at 2.16 Å, and lies 0.32 Å from a site of Al, which in the perfect crystal has 6 neighbours at a mean 1.91 Å. One F has 2 Al at 1.89 to 1.95 Å and 1 Al at 2.18 Å, and lies 0.16 Å from a site of O, which in the perfect crystal has 4 neighbours at a mean 1.91 Å. The largest moments, in μB, are 0.65 on O.", "nearest_atoms_Å": ["F 0.81 -0.02 0.84", "Zn -0.81 0.02 -0.84", "O 0.24 1.48 -1.40", "O -2.61 0.07 -1.39", "Al 1.65 -1.48 1.71", "O 0.00 -1.62 -1.36", "Al 1.66 1.44 -0.14", "O -1.51 1.16 0.85", "Al -0.88 0.01 2.21", "O -1.53 -1.40 0.95"]}, "Bader_charges_and_volumes_in_HSE06": "Zn +1.38 e and 8.4 Å³; F -0.93 e and 10.7 Å³; the perfect host's Al +2.59 e and 3.1 Å³; the perfect host's O -1.72 e and 12.0 Å³", "elastic_dipole_eV": {"HSE06": [11.6, 7.3, 15.3, -0.2, -0.8, 0.8], "DD-r²SCAN": [12.3, 8.3, 16.2, -0.2, -1.8, 1.3]}, "relaxation_volume_Å3": {"HSE06": 7.2, "DD-r²SCAN": 7.2}, "relaxation_volume_with_the_Fermi_level_at_the_conduction_band_Å3": {"HSE06": 15.4, "DD-r²SCAN": 15.2}, "slopes_of_the_formation_energy": {"meV_per_%_of_biaxial_strain": {"(0 0 1)": {"HSE06": -115, "DD-r²SCAN": -127}}, "meV_per_%_of_strain_under_uniaxial_stress": {"[1 0 0]": {"HSE06": -69, "DD-r²SCAN": -71}, "[0 1 0]": {"HSE06": -16, "DD-r²SCAN": -14}, "[1 1 0]": {"HSE06": -37, "DD-r²SCAN": -50}}}}, {"charge": 0, "net_spin_μB": 0, "structure_in_HSE06": {"point_group_within_0.1_Å": "1", "in_words": "One Zn has 3 O at 1.89 to 1.93 Å and 2 O at 2.17 to 2.21 Å, and lies 0.26 Å from a site of Al, which in the perfect crystal has 6 neighbours at a mean 1.91 Å. One F has 2 Al at 1.89 to 1.93 Å and 1 Al at 2.15 Å, and lies 0.19 Å from a site of O, which in the perfect crystal has 4 neighbours at a mean 1.91 Å.", "nearest_atoms_Å": ["F 0.84 0.00 0.82", "Zn -0.84 0.00 -0.82", "Al 1.66 -1.47 1.68", "O -2.62 0.11 -1.45", "O 0.02 -1.61 -1.42", "Al 1.65 1.45 -0.17", "O 0.24 1.47 -1.43", "Al -0.89 -0.02 2.09", "O -1.51 1.25 0.82", "O -1.49 -1.30 0.84"]}, "Bader_charges_and_volumes_in_HSE06": "Zn +1.38 e and 8.2 Å³; F -0.93 e and 10.6 Å³", "elastic_dipole_eV": {"HSE06": [11.7, 9.1, 8.5, -1.5, -0.3, 0.3], "DD-r²SCAN": [11.9, 9.2, 8.5, -1.5, -0.3, 0.3], "r²SCAN": [11.3, 8.6, 8.0, -1.4, -0.2, 0.3], "HSEsol": [11.3, 8.6, 8.1, -1.4, -0.2, 0.3]}, "relaxation_volume_Å3": {"HSE06": 6.1, "DD-r²SCAN": 5.7, "r²SCAN": 5.8, "HSEsol": 5.6}, "slopes_of_the_formation_energy": {"meV_per_%_of_biaxial_strain": {"(0 0 1)": {"HSE06": -167, "DD-r²SCAN": -170, "r²SCAN": -161, "HSEsol": -158}}, "meV_per_%_of_strain_under_uniaxial_stress": {"[1 0 0]": {"HSE06": -79, "DD-r²SCAN": -80, "r²SCAN": -77, "HSEsol": -75}, "[0 1 0]": {"HSE06": -44, "DD-r²SCAN": -46, "r²SCAN": -43, "HSEsol": -42}, "[1 1 0]": {"HSE06": -53, "DD-r²SCAN": -54, "r²SCAN": -51, "HSEsol": -49}}}}, {"charge": -2, "net_spin_μB": 0, "structure_in_HSE06": {"point_group_within_0.1_Å": "1", "in_words": "One Zn lies between the sites, with 2 O at 1.97 to 2.01 Å, 1 F at 2.17 Å and 1 Al at 2.65 Å. One F lies between the sites, with 1 Al at 1.77 Å. A site of Al, which in the perfect crystal has 6 neighbours at a mean 1.91 Å, is empty, with 5 O at 1.94 to 2.23 Å from its middle. A site of O, which in the perfect crystal has 4 neighbours at a mean 1.91 Å, is empty, with 3 Al at 1.91 to 2.00 Å from its middle. The host's other largest moves are O by 0.31 Å.", "nearest_atoms_Å": ["Zn 0.10 -0.72 -0.38", "F 0.04 1.31 0.39", "Al 0.42 1.83 -1.25", "Al -1.92 0.34 -1.73", "O 2.11 -0.82 -0.47", "O -0.42 -2.62 -0.47", "Al -1.99 0.37 0.94", "O -1.13 -0.94 1.81", "O 1.15 -2.32 1.84", "O 1.31 0.31 1.98"]}, "Bader_charges_and_volumes_in_HSE06": "Zn +0.24 e and 13.2 Å³; F -0.96 e and 9.1 Å³", "elastic_dipole_eV": {"HSE06": [25.4, 28.6, 6.5, 2.4, -2.0, 2.6], "DD-r²SCAN": [26.8, 28.9, 5.5, 2.2, -2.0, 2.3], "r²SCAN": [24.6, 27.6, 6.2, 2.6, -2.0, 2.5], "HSEsol": [24.7, 27.5, 5.3, 2.5, -2.0, 2.0]}, "relaxation_volume_Å3": {"HSE06": 12.3, "DD-r²SCAN": 11.5, "r²SCAN": 11.9, "HSEsol": 11.2}, "relaxation_volume_with_the_Fermi_level_at_the_conduction_band_Å3": {"HSE06": -4.2, "DD-r²SCAN": -4.6, "r²SCAN": -4.0, "HSEsol": -4.6}, "slopes_of_the_formation_energy": {"meV_per_%_of_biaxial_strain": {"(0 0 1)": {"HSE06": -509, "DD-r²SCAN": -531, "r²SCAN": -493, "HSEsol": -495}}, "meV_per_%_of_strain_under_uniaxial_stress": {"[1 0 0]": {"HSE06": -153, "DD-r²SCAN": -169, "r²SCAN": -149, "HSEsol": -152}, "[0 1 0]": {"HSE06": -158, "DD-r²SCAN": -167, "r²SCAN": -155, "HSEsol": -160}, "[1 1 0]": {"HSE06": -224, "DD-r²SCAN": -226, "r²SCAN": -218, "HSEsol": -211}}}}], "levels": [{"transition": "(+1/0)", "above_the_valence_band_eV": {"HSE06": 0.56, "DD-r²SCAN": 1.52}, "growth_of_its_distance_from_the_valence_band_meV_per_GPa": {"HSE06": -7, "DD-r²SCAN": -9}, "growth_of_its_distance_from_the_conduction_band_meV_per_GPa": {"HSE06": 58, "DD-r²SCAN": 59}}, {"transition": "(0/-2)", "notes": ["These charges' lowest forms are different centres, on unlike sites, along unlike axes or with their parts exchanged. So this level and its shifts hold only if the defect can move from one to the other."], "above_the_valence_band_eV": {"HSE06": 7.53, "DD-r²SCAN": 8.89, "r²SCAN": 6.71, "HSEsol": 7.58}, "growth_of_its_distance_from_the_valence_band_meV_per_GPa": {"HSE06": 19, "DD-r²SCAN": 18, "r²SCAN": 19, "HSEsol": 18}, "growth_of_its_distance_from_the_conduction_band_meV_per_GPa": {"HSE06": 32, "DD-r²SCAN": 32, "r²SCAN": 31, "HSEsol": 32}}], "agreement_of_the_methods": "Each of the defect's volumes and slopes has 2 to 4 methods. Of the 21 that aren't close to zero, they agree on every sign, and their range is a median 7% of the largest size. They agree on the order of the charges' volumes.", "series_in_HSE06": {"hydrostatic_pressure": {"volume_change_%": [-1.5, 0.0, 1.5], "pressure_GPa": [3.99, 0.0, -3.74], "band_gap_eV": [8.369, 8.17, 7.973], "charge_+1": {"change_in_formation_energy_meV": [171, 0, -174], "the_same_at_the_conduction_band_meV": [370, 0, -371], "mean_distance_from_Zn_to_its_3_nearest_O_Å": [1.882, 1.887, 1.894], "mean_distance_from_F_to_its_2_nearest_Al_Å": [1.907, 1.919, 1.929]}, "charge_0": {"change_in_formation_energy_meV": [147, 0, -146], "mean_distance_from_Zn_to_its_3_nearest_O_Å": [1.901, 1.911, 1.921], "mean_distance_from_F_to_its_2_nearest_Al_Å": [1.897, 1.908, 1.92]}, "charge_-2": {"change_in_formation_energy_meV": [287, 0, -294], "mean_distance_from_Zn_to_its_2_nearest_O_Å": [1.981, 1.994, 2.007], "mean_distance_from_F_to_its_1_nearest_Al_Å": [1.774, 1.769, 1.764]}, "(+1/0)_above_the_valence_band_eV": [0.532, 0.556, 0.585], "(0/-2)_between_different_centres_above_the_valence_band_eV": [7.6, 7.53, 7.456]}, "biaxial_strain_on_(0 0 1)": {"strain_%": [-2.0, -1.0, 0.0, 1.0, 2.0], "stress_GPa": [-13.01, -6.29, 0.0, 5.88, 11.37], "volume_change_per_unit_strain": 1.52, "band_gap_eV": [8.594, 8.408, 8.17, 7.843, 7.519], "rise_of_the_valence_top_beyond_its_mean_slope_meV": [222, 88, 0, -2, -6], "charge_+1": {"change_in_formation_energy_meV": [351, 194, 0, -123, -261], "the_same_at_the_conduction_band_meV": [775, 432, 0, -450, -912], "mean_distance_from_Zn_to_its_3_nearest_O_Å": [1.888, 1.884, 1.887, 1.896, 1.905], "mean_distance_from_F_to_its_2_nearest_Al_Å": [1.89, 1.906, 1.919, 1.929, 1.94]}, "charge_0": {"change_in_formation_energy_meV": [326, 165, 0, -169, -340], "mean_distance_from_Zn_to_its_3_nearest_O_Å": [1.89, 1.9, 1.911, 1.922, 1.934], "mean_distance_from_F_to_its_2_nearest_Al_Å": [1.887, 1.897, 1.908, 1.92, 1.931]}, "charge_-2": {"change_in_formation_energy_meV": [455, 301, 0, -523, -1076], "mean_distance_from_Zn_to_its_2_nearest_O_Å": [1.933, 1.959, 1.994, 2.027, 2.058], "mean_distance_from_F_to_its_1_nearest_Al_Å": [1.857, 1.815, 1.769, 1.74, 1.722]}, "(+1/0)_above_the_valence_band_eV": [0.531, 0.528, 0.556, 0.511, 0.477], "(0/-2)_between_different_centres_above_the_valence_band_eV": [7.594, 7.598, 7.53, 7.353, 7.162]}, "uniaxial_stress_along_[1 0 0]_unless_another_is_named": {"strain_%": [-1.0, 0.0, 1.0], "stress_GPa": [-4.3, 0.0, 4.23], "volume_change_per_unit_strain": 0.53, "band_gap_eV": [8.242, 8.17, 8.053], "rise_of_the_valence_top_beyond_its_mean_slope_meV": [40, 0, 0], "charge_+1": {"direction": ["[0 1 0]", null, "[1 0 0]"], "change_in_formation_energy_meV": [54, 0, -72], "the_same_at_the_conduction_band_meV": [126, 0, -189], "mean_distance_from_Zn_to_its_3_nearest_O_Å": [1.885, 1.887, 1.892], "mean_distance_from_F_to_its_2_nearest_Al_Å": [1.908, 1.919, 1.909]}, "charge_0": {"direction": ["[0 1 0]", null, "[1 0 0]"], "change_in_formation_energy_meV": [43, 0, -81], "mean_distance_from_Zn_to_its_3_nearest_O_Å": [1.907, 1.911, 1.916], "mean_distance_from_F_to_its_2_nearest_Al_Å": [1.899, 1.908, 1.901]}, "charge_-2": {"direction": ["[1 0 0]", null, "[1 1 0]"], "change_in_formation_energy_meV": [61, 0, -236], "mean_distance_from_Zn_to_its_2_nearest_O_Å": [1.979, 1.994, 2.011], "mean_distance_from_F_to_its_1_nearest_Al_Å": [1.782, 1.769, 1.735]}, "(+1/0)_above_the_valence_band_eV": [0.546, 0.556, 0.547], "(0/-2)_between_different_centres_above_the_valence_band_eV": [7.539, 7.53, 7.452]}}, "run_times": ["HSE06 relaxation and search for lower states of the perfect supercell, in the DFT code (190 atoms): 35 s on one H200.", "HSE06 relaxation and search for lower states, in the DFT code, 4 runs (190 atoms): 27 to 60 s each on one H100.", "HSE06 relaxations and searches for lower states under strain of the perfect supercell, in the DFT code (190 atoms): 43 s on one H100.", "HSE06 relaxations and searches for lower states under strain of the perfect supercell, in the DFT code, 4 runs (190 atoms): 38 to 74 s each on one H200.", "HSE06 relaxations and searches for lower states under strain, in the DFT code, 3 runs (190 atoms): 157 to 205 s each on one H100.", "DD-r²SCAN relaxation and search for lower states of the perfect supercell, in the DFT code (190 atoms): 36 s on one H200.", "DD-r²SCAN relaxation and search for lower states, in the DFT code, 3 runs (190 atoms): 35 to 43 s each on one H100.", "r²SCAN relaxation and search for lower states of the perfect supercell, in the DFT code (190 atoms): 118 s on 8 vCPUs (AMD EPYC).", "r²SCAN relaxation and search for lower states, in the DFT code, 3 runs (190 atoms): 155 to 492 s each on 8 vCPUs (AMD EPYC 9755, Intel Xeon 6975P-C).", "HSEsol relaxation and search for lower states of the perfect supercell, in the DFT code (190 atoms): 35 s on one H200.", "HSEsol relaxation and search for lower states, in the DFT code, 3 runs (190 atoms): 36 to 84 s each on one H100."]}